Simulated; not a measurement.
{"formula": "Ca2WN3", "space_group": "P-1", "property": "elastic stiffness", "method": {"name": "r²SCAN, from the stresses under strains of about 1% with the atoms relaxed, at 0 K", "program": "dft", "known_error": "In our tests of r²SCAN on semiconductors and insulators without moments, the bulk modulus was typically 6% from the measured one (167 crystals), and the shear modulus 4%, mostly too high (57)."}, "notes": ["The constants are the independent ones, in Voigt's notation, with x along a and y in the plane of a and b.", "The first three moduli are a polycrystal's, as Hill's means of Reuss's and Voigt's bounds, and they give the sound speeds and the Debye temperature. The hydrostatic bulk modulus is a single crystal's, in the limit of zero pressure. The minimum conductivity is Cahill's estimate of what vibrations alone would carry in the same solid fully disordered, at high temperature, and isn't the crystal's.", "An elastically stable crystal can still have unstable vibrations.", "The values leave out spin–orbit coupling.", "The remaining notes are on the crystal's structure and ground state.", "The gap in r²SCAN is typically 20 to 30% too narrow, by our tests."], "values": {"bulk_modulus_GPa": 91.8, "shear_modulus_GPa": 38.5, "young_modulus_GPa": 101, "poisson_ratio": 0.32, "elastically_stable": true, "elastic_constants_GPa": {"C11": 131, "C12": 70.2, "C13": 53.4, "C22": 198, "C23": 71.3, "C33": 144, "C44": 49.7, "C55": 24.9, "C66": 50.5, "C14": 3.4, "C15": -3.2, "C16": -7.6, "C24": -2.4, "C25": -7.0, "C26": 4.9, "C34": 18.9, "C35": 19.7, "C36": 3.1, "C45": -1.4, "C46": -5.8, "C56": -3.8}, "density_g_per_cm3": 5.55, "hydrostatic_bulk_modulus_GPa": 87.9, "bulk_modulus_bounds_GPa": [87.9, 95.8], "shear_modulus_bounds_GPa": [33.4, 43.5], "universal_anisotropy_index": 1.6, "bulk_over_shear_modulus": 2.39, "young_moduli_along_x_y_z_GPa": [94.7, 134, 80.5], "linear_compressibilities_along_x_y_z_per_TPa": [4.73, 1.31, 5.33], "longitudinal_sound_speed_km_per_s": 5.08, "transverse_sound_speed_km_per_s": 2.63, "mean_sound_speed_km_per_s": 2.95, "debye_temperature_K": 354, "minimum_lattice_thermal_conductivity_W_per_m_K": 0.94}, "structure": {"cell": {"a": 5.725, "b": 5.878, "c": 6.563, "alpha": 73.29, "beta": 69.71, "gamma": 63.51}, "sites": [["Ca", "2i", 0.0854, 0.195, 0.1843], ["Ca", "2i", 0.3549, 0.5631, 0.279], ["W", "2i", 0.3395, 0.0656, 0.6982], ["N", "2i", 0.0691, 0.3751, 0.7693], ["N", "2i", 0.3168, 0.8863, 0.4863], ["N", "2i", 0.4191, 0.82, 0.9334]], "relaxed_in": "r²SCAN", "starting_structure": "a guess, made by putting other elements into another crystal's structure, and relaxing or resizing it with learned potentials"}, "ground_state": {"method": "r²SCAN", "program": "dft", "energy_above_hull_meV_per_atom": 99, "magnetic_order": "none"}, "run_times": {"this_property": ["r²SCAN relaxation in a fixed cell for the elastic constants, 13 runs (12 atoms, 100 k-points): from 9 s (2 steps) to 15 s (7 steps) on 16 vCPUs (AMD EPYC), summing to 2.8 min."]}}